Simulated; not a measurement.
{"formula": "Y16Mg3Ir4Al", "space_group": "R3m", "property": "magnetic ground state among collinear orders", "method": {"name": "r²SCAN", "program": "dft", "known_error": "On metals with no moment on V to Ni or in an f shell in our tests, it told rightly whether a magnet has a net moment or is an antiferromagnet in 4 of 7, gave moments to 7 of 18 that have no magnetic order, and made weak magnets' moments several times too large. Its competing phases and elements may have used any of our builds. Put on one zero, their energies agreed within 0.13 meV per atom in nine of ten, but about one magnetic run in fifty ended in another state."}, "notes": ["The moments are spins alone, and a site's is that within a sphere whose radius is about 0.4 of its atom's shortest bond.", "A label such as Y2 counts that element's sites, in the structure's order.", "The values with spin–orbit coupling rest on a further run, with no atom moved and the spins started along c. All the others leave it out.", "The polarisation is averaged over about 0.1 eV."], "caution": "Some of these results are doubtful; see the notes after them.", "structure": {"cell": {"a": 9.736, "c": 23.644}, "sites": [["Y", "3a", 0, 0, 0], ["Y", "9b", 0.1237, 0.8763, 0.6583], ["Y", "9b", 0.1281, 0.8719, 0.4079], ["Y", "9b", 0.2036, 0.7964, 0.7933], ["Y", "9b", 0.2077, 0.7923, 0.1982], ["Y", "9b", 0.2077, 0.7923, 0.9488], ["Mg", "9b", 0.2297, 0.7703, 0.5356], ["Ir", "3a", 0, 0, 0.2038], ["Ir", "9b", 0.1464, 0.8536, 0.0591], ["Al", "3a", 0, 0, 0.7625]], "relaxed_in": "r²SCAN", "starting_structure": "a guess, made by putting other elements into another crystal's structure, and relaxing or resizing it with learned potentials"}, "values": {"magnetic_order": "ferromagnetic", "kind_of_order_is_decided_in_this_method": false, "net_moment_μB_per_formula_unit": 1.92, "magnetisation_T": 0.035, "site_moments_μB": {"Y2": 0.04, "Y4": 0.04, "Y5": 0.07, "Y6": 0.04}, "spin_polarisation_at_fermi_level_percent": 4, "with_spin_orbit": {"net_spin_moment_μB_per_formula_unit": 2.09}, "without_it_on_the_same_k_points": {"net_spin_moment_μB_per_formula_unit": 2.3}, "list_of_orders": [{"order": "parallel spins", "energy_meV_per_magnetic_atom": 0}, {"order": "no moments", "energy_meV_per_magnetic_atom": 1.9}]}, "ground_state": {"method": "r²SCAN", "program": "dft", "energy_above_hull_meV_per_atom": 0}, "notes_on_the_results": {"notes": ["By their coarse meshes of k-points, the list's energies can be several meV off.", "The magnetic order is undecided, since the lowest states are too close to rank with confidence. One of them has no moments, and the values are for another. DFT often gives a metal weak moments that the real one lacks, so this one's may not be real.", "No state is clearly lower than this one, of those found from six collinear starts. The list's distances and energies, per magnetic atom, are from rougher runs with fewer k-points, on the structure relaxed from parallel spins. With the full k-points, and relaxed only where that promised a gain, the best other state lies 1.0 meV per magnetic atom higher. Most of the moment lies outside the spheres of the atoms that count as magnetic, so these energies aren't couplings between those atoms' spins. One rougher run, whose opposed spins are slight within the atomic spheres, ended 0.4 meV per magnetic atom above parallel spins, and isn't counted among the other states. The atoms that count as magnetic here are 3/4 of the Y."]}}